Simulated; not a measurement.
{"material": "Fm-3m RbCl(110) on Ia-3 La₂O₃(110)", "family": "junctions of semiconductors and insulators", "design": {"substrate": "La2O3 Ia-3", "film": "RbCl", "fit": 1}, "method": "One abrupt interface between two stoichiometric slabs in vacuum, at 0 K, with the film strained to the substrate. Indices are on the axes of each space group's standard setting. Each crystal was relaxed beforehand in r²SCAN+rVV10 in VASP. The learned potential PET-MAD ranked its faces and endings, and with D3 chose the arrangement, and but for magnetic metals and some other magnets set the film's thinning and inner displacements and each slab's far face, which DFT holds as they are. r²SCAN+rVV10 in our DFT code (PAW, 480 eV, dipole correction) relaxed up to 6 Å on each side of the interface, and the same atoms of each slab alone, for up to three pairs of endings. The values are those of the pair with the highest work of separation less the cost of its two cuts, which is the potential's less what the bare slabs gain in DFT. Band edges are those of the unstrained bulk crystals in HSE06, plus any spin–orbit shift from r²SCAN in VASP, lined up by the atoms' potentials in each slab's middle, and followed to the interface along any field there.", "check_against_measurements": {"summary": "The valence offsets were compared with published measurements on 103 pairs, whatever face was measured, and the conduction offsets on 40, many of them derived from measured gaps. They were 0.91 and 0.93 eV off (root mean square). Half of the valence offsets were within 0.38 eV, but 19 missed by over 1 eV, and the worst by 3.9 eV. Sorted afterwards, those with a face that is said to be made neutral by a partly filled plane, or with a warning of a field, did no better than predicting no change, and those with a gap of over 6 eV were about 1.2 eV off. The work and the dipole are unchecked. About a fifth of the library was added after this comparison: most of its magnets, ordered alloys and semimetals, every crystal of over 24 atoms, and those with Pr, Nd or a noble gas.", "properties": {"valence offset": {"bar": "missed, with a mean error in a change of 0.92 eV, against a bar of 0.35 and 1.76 for predicting no change", "least_change_taken_as_resolved": "0.95 eV"}, "conduction offset": {"bar": "missed, with a mean error in a change of 0.70 eV, against a bar of 0.35 and 1.42 for predicting no change", "least_change_taken_as_resolved": "0.95 eV"}}}, "known_limit": "Our DFT code often warns that a k-mesh, which is shifted off Γ, lacks the crystal's symmetry. For 107 bulk crystals with that warning, the HSE06 gaps were within 0.1 eV of VASP's. Its effect on the slabs is untested.", "warnings": ["Only those faces of La₂O₃ that have small cells were tried, so it may have one of lower energy.", "Nothing tests how far the two crystals would react in time, or whether this interface could be grown. Other faces, endings or oxygen contents can give very different values."], "caution": "Some of these results are doubtful; see the notes after them.", "substrate": {"formula": "La2O3", "space_group": "Ia-3", "lattice_lengths_A": [11.335, 11.335, 11.335], "face": "(110)", "cells_in_the_ending": 1, "outer_planes_before_relaxing": "LaO₃, La₃O₃ at 0.4 Å, La₃O₄ at 2.2 Å, LaO₂ at 2.5 Å", "on_the_relaxed_bare_face": "each element's outermost atom lies at a depth of 0.0 Å for O and 0.1 Å for La", "hse06_gap_eV": 4.91, "r2scan_rvv10_gap_without_spin_orbit_coupling_eV": 3.78, "spin_orbit_coupling_included": true, "bare_ionisation_energy_eV": 5.17, "bare_electron_affinity_eV": 0.26}, "film": {"formula": "RbCl", "space_group": "Fm-3m", "lattice_lengths_A": [6.553, 6.553, 6.553], "face": "(110)", "cells_in_the_ending": 1, "outer_planes_before_relaxing": "RbCl, RbCl at 2.3 Å", "on_the_relaxed_bare_face": "each element's outermost atom lies at a depth of 0.0 Å for Cl and 0.0 Å for Rb", "note": "The lattice lengths are the unstrained crystal's, and the bare levels the strained film's.", "hse06_gap_eV": 6.29, "r2scan_rvv10_gap_without_spin_orbit_coupling_eV": 5.52, "spin_orbit_coupling_included": true, "bare_ionisation_energy_eV": 7.01, "bare_electron_affinity_eV": 0.72}, "fit": "6 cells of RbCl(110) on 2 of La₂O₃(110), with [1-1-1] along [001], in 181.7 Å² and 296 atoms; the film is strained by −0.1% and −0.1% in the plane and +0.2% along its normal", "values": {"valence_offset_eV": -1.57, "conduction_offset_eV": -0.19, "work_of_separation_J_per_m2": 0.42, "shortest_distance_across_A": 2.81, "interface_dipole_eV": 0.27, "alignment": "staggered (type II), with the lower conduction edge in RbCl and the higher valence edge in La₂O₃"}, "standard_errors": {"work_of_separation_J_per_m2": 0.01, "valence_offset_eV": 0.04, "conduction_offset_eV": 0.04, "interface_dipole_eV": 0.02, "shortest_distance_across_A": 0.02}, "definitions": {"valence_offset_eV": "The film's valence edge less the substrate's.", "conduction_offset_eV": "The film's conduction edge less the substrate's.", "work_of_separation_J_per_m2": "The energy to part the interface into two relaxed slabs, with the film still strained.", "shortest_distance_across_A": "The shortest distance between an atom of the substrate and one of the film.", "interface_dipole_eV": "How far joining raises the film's levels against the substrate's, from where a common vacuum level puts them.", "standard_errors": "Rough allowances for tied endings, a field in a slab, charge in r²SCAN's bands or a semimetal's gap on the k-mesh. They aren't statistical, and leave out the method's own error."}, "search": ["the learned potential PET-MAD, with D3's dispersion, relaxed 32 placings of 2 pairs of endings, and has a work of separation of 0.48 J/m² for this one", "La₂O₃ ends, before relaxing and in one cell of its face, in LaO₃, La₃O₃ at 0.4 Å, La₃O₄ at 2.2 Å, LaO₂ at 2.5 Å", "RbCl ends, before relaxing and in one cell of its face, in RbCl, RbCl at 2.3 Å"], "other_endings": ["in the same DFT with La₂O₃ ending in La₃O₄, LaO₂ at 0.4 Å, LaO₃ at 2.0 Å, La₃O₃ at 2.4 Å, which ranks 0.01 J/m² behind: valence offset −1.65 eV, conduction offset −0.27 eV, dipole +0.32 eV and work of separation 0.40 J/m², with a bare ionisation energy of 5.04 eV for La₂O₃ and Rb–O nearest across (its joined cell's furthest atom, of Rb, moved 1.37 Å; less sure, for a rearranged joined cell)", "another pair of endings ties with the first, in this ranking or in the potential's alone, so its values could have come first"], "bonding": "shortest distance across 2.81 Å (Rb–O, the film's atom first); contacts within 1.17 times their covalent radii and 0.7 Å of both atoms' shortest: Rb–O 5.0 per nm² at 2.81–3.30 Å, Cl–La 3.9 per nm² at 3.04–3.27 Å, Rb–La 2.2 per nm² at 3.51–3.63 Å", "structure": {"cell_A": [[6.544, 9.255, 0.0], [-13.088, 9.255, 0.0], [0.0, 0.0, 50.4]], "symbols": "La O O O La La O O O La O La O O La La O O La O La O O O La La O O O La O La O O La La O O La O La O O O La La O O O La O La O O La La O O La O La O O O La La O O O La O La O O La La O O La O La O O O La La O O O La O La O O La La O O La O La O O O La La O O O La O La O O La La O O La O La O O O La La O O O La O La O O La La O O La O La O O O La La O O O La O La O O La La O O La O La O O O La La O O O La O La O O La La O O La O La O O O La La O O O La O La O O La La O O La O Rb Cl Rb Cl Rb Cl Rb Cl Rb Cl Rb Cl Rb Cl Rb Cl Rb Cl Rb Cl Rb Cl Rb Cl Rb Cl Rb Cl Rb Cl Rb Cl Rb Cl Rb Cl Rb Cl Rb Cl Rb Cl Rb Cl Rb Cl Rb Cl Rb Cl Rb Cl Rb Cl Rb Cl Rb Cl Rb Cl Rb Cl Rb Cl Rb Cl Rb Cl Rb Cl Rb Cl Rb Cl Rb Cl Rb Cl Rb Cl Rb Cl Rb Cl Rb Cl Rb Cl Rb Cl Rb Cl Rb Cl Rb Cl", "substrate_atoms": 200, "positions_from_the_learned_potential_A": [[1.87, 5.61, 6.8], [5.87, 8.56, 6.9], [-7.52, 10.19, 6.85], [-8.88, 14.8, 6.99], [-8.38, 12.46, 7.04], [-1.84, 7.83, 7.01], [-6.15, 12.77, 7.3], [2.18, 3.46, 7.21], [-0.43, 5.98, 7.09], [-5.23, 10.53, 7.21], [-0.83, 9.18, 8.52], [4.75, 7.07, 8.6], [2.24, 6.88, 8.68], [-0.58, 2.4, 8.83], [-1.57, 4.6, 8.82], [-8.21, 9.25, 8.88], [-5.93, 16.08, 8.92], [-8.82, 11.6, 9.16], [-11.32, 11.45, 9.14], [-5.81, 9.37, 9.17], [-1.45, 7.96, 10.72], [-5.98, 12.73, 10.75], [-8.75, 15.23, 10.74], [-0.54, 5.66, 10.86], [1.82, 6.04, 10.91], [-4.75, 10.68, 10.91], [2.22, 3.69, 10.99], [0.87, 8.36, 11.05], [-12.2, 10.14, 11.06], [-8.35, 12.87, 11.12], [4.17, 9.25, 12.59], [-5.09, 14.01, 12.67], [-2.49, 7.17, 12.68], [-9.03, 11.27, 12.8], [4.91, 6.94, 12.89], [1.64, 2.31, 12.89], [-0.78, 2.61, 12.98], [2.49, 6.72, 13.11], [1.82, 9.12, 13.12], [-7.44, 13.89, 13.19], [-4.72, 10.28, 14.67], [2.38, 3.73, 14.74], [-0.9, 5.52, 14.76], [-12.05, 10.21, 14.83], [-1.82, 7.83, 14.9], [-8.37, 12.46, 14.9], [0.55, 8.24, 14.97], [5.5, 7.94, 15.04], [-7.1, 10.42, 15.06], [1.45, 5.92, 15.13], [-7.33, 13.81, 16.6], [1.45, 2.45, 16.67], [-4.31, 11.53, 16.69], [2.72, 7.07, 16.81], [-8.18, 9.25, 16.9], [-1.64, 4.63, 16.9], [-9.26, 11.44, 16.99], [-2.23, 6.98, 17.11], [-7.99, 16.06, 17.13], [0.78, 4.7, 17.2], [-7.99, 12.59, 18.68], [0.55, 8.09, 18.75], [-12.05, 10.57, 18.76], [-7.1, 10.27, 18.84], [-4.72, 10.68, 18.91], [1.82, 6.05, 18.91], [5.5, 8.3, 18.97], [-5.65, 12.99, 19.05], [-8.92, 14.78, 19.06], [-1.82, 8.23, 19.13], [0.87, 4.64, 20.6], [-8.36, 9.39, 20.66], [-9.05, 11.8, 20.64], [-5.74, 15.9, 20.8], [1.64, 2.33, 20.92], [-8.18, 16.19, 20.86], [2.48, 7.26, 20.97], [-4.06, 11.36, 21.13], [-1.46, 4.47, 21.11], [-10.7, 9.29, 21.17], [1.8, 5.73, 22.7], [5.63, 8.3, 22.68], [-7.38, 10.2, 22.67], [-8.82, 14.84, 22.73], [-8.29, 12.51, 22.85], [-1.82, 7.75, 23.02], [-5.9, 12.97, 23.08], [2.32, 3.37, 23.03], [-0.59, 5.66, 23.15], [-5.01, 10.66, 23.32], [-0.64, 9.16, 24.46], [4.69, 7.0, 24.56], [2.22, 7.08, 24.56], [-0.28, 2.5, 24.45], [-4.84, 14.11, 24.82], [-8.23, 9.25, 24.65], [-6.08, 16.0, 24.74], [-8.73, 11.6, 24.92], [-11.1, 11.63, 25.04], [-5.93, 9.45, 25.03], [-1.4, 14.86, 6.8], [-3.95, 8.56, 6.9], [2.3, 10.19, 6.85], [-5.61, 5.54, 6.99], [1.44, 12.46, 7.04], [-5.11, 17.09, 7.01], [-2.88, 3.51, 7.3], [-1.09, 12.71, 7.21], [-3.7, 15.23, 7.09], [4.59, 10.53, 7.21], [-10.64, 9.18, 8.52], [-5.07, 7.07, 8.6], [-7.58, 6.88, 8.68], [-3.85, 11.66, 8.83], [-4.84, 13.86, 8.82], [1.6, 9.25, 8.88], [-2.66, 6.83, 8.92], [1.0, 11.6, 9.16], [-1.5, 11.45, 9.14], [4.0, 9.37, 9.17], [-4.72, 17.21, 10.72], [-2.71, 3.47, 10.75], [-5.48, 5.98, 10.74], [-3.82, 14.91, 10.86], [-7.99, 6.04, 10.91], [-1.47, 1.43, 10.91], [-1.05, 12.94, 10.99], [-8.95, 8.36, 11.05], [-2.39, 10.14, 11.06], [-5.08, 3.62, 11.12], [-5.65, 9.25, 12.59], [-1.82, 4.76, 12.67], [-5.76, 16.42, 12.68], [0.78, 11.27, 12.8], [-4.91, 6.94, 12.89], [-1.64, 11.57, 12.89], [-4.06, 11.86, 12.98], [-7.33, 6.72, 13.11], [-7.99, 9.12, 13.12], [-4.17, 4.64, 13.19], [-1.45, 1.02, 14.67], [-0.9, 12.98, 14.74], [-4.17, 14.77, 14.76], [-2.23, 10.21, 14.83], [-5.09, 17.09, 14.9], [1.45, 12.46, 14.9], [-9.27, 8.24, 14.97], [-4.31, 7.94, 15.04], [2.72, 10.42, 15.06], [-8.37, 5.92, 15.13], [-4.06, 4.56, 16.6], [-1.82, 11.7, 16.67], [-1.04, 2.27, 16.69], [-7.1, 7.07, 16.81], [1.64, 9.25, 16.9], [-4.91, 13.88, 16.9], [0.55, 11.44, 16.99], [-5.5, 16.24, 17.11], [-4.72, 6.81, 17.13], [-2.49, 13.95, 17.2], [-4.72, 3.34, 18.68], [-9.27, 8.09, 18.75], [-2.23, 10.57, 18.76], [2.72, 10.27, 18.84], [-1.45, 1.42, 18.91], [-7.99, 6.05, 18.91], [-4.31, 8.3, 18.97], [-2.38, 3.73, 19.05], [-5.65, 5.53, 19.06], [-11.64, 8.23, 19.13], [-2.4, 13.87, 20.57], [1.44, 9.39, 20.71], [0.78, 11.78, 20.68], [-2.49, 6.63, 20.85], [-1.64, 11.55, 20.87], [-4.9, 6.98, 20.93], [-7.31, 7.24, 20.95], [-0.78, 2.08, 21.08], [-4.71, 13.77, 21.11], [-0.92, 9.23, 21.22], [-7.95, 5.66, 22.66], [-4.13, 8.4, 22.88], [2.37, 10.18, 22.83], [-5.48, 5.62, 22.81], [1.46, 12.52, 22.9], [-5.11, 17.18, 22.91], [-2.69, 3.58, 23.02], [-1.06, 12.51, 22.98], [-3.81, 15.09, 23.07], [-1.71, 1.21, 23.17], [-10.71, 9.45, 24.49], [-5.15, 7.25, 24.7], [-7.51, 7.08, 24.38], [-3.68, 12.02, 24.96], [-1.6, 4.46, 24.8], [1.8, 9.39, 24.9], [-2.85, 6.4, 24.98], [0.87, 11.75, 25.02], [-1.38, 11.26, 24.89], [4.16, 9.15, 25.09], [-3.86, 8.88, 43.59], [-2.77, 5.8, 43.6], [-4.95, 5.03, 41.37], [-6.05, 8.12, 41.4], [-3.86, 8.88, 39.02], [-2.77, 5.8, 39.02], [-4.95, 5.03, 36.7], [-6.04, 8.11, 36.7], [-3.86, 8.88, 34.38], [-2.77, 5.8, 34.38], [-4.95, 5.03, 32.06], [-6.04, 8.11, 32.06], [-3.86, 8.77, 29.76], [-2.76, 5.73, 29.51], [-5.08, 4.44, 27.35], [-5.87, 7.52, 27.63], [2.68, 4.25, 43.59], [-9.31, 10.42, 43.6], [-11.5, 9.66, 41.37], [0.5, 3.49, 41.4], [2.68, 4.26, 39.02], [-9.32, 10.43, 39.02], [-11.5, 9.65, 36.7], [0.5, 3.48, 36.7], [2.68, 4.26, 34.38], [-9.32, 10.43, 34.38], [-11.5, 9.65, 32.06], [0.5, 3.48, 32.06], [2.68, 4.22, 29.56], [-9.72, 10.36, 28.43], [-12.29, 8.71, 26.78], [0.43, 4.19, 27.19], [0.5, 10.42, 43.59], [1.59, 7.34, 43.6], [-0.59, 6.58, 41.37], [-1.68, 9.66, 41.4], [0.5, 10.43, 39.02], [1.59, 7.34, 39.02], [-0.59, 6.57, 36.7], [-1.68, 9.65, 36.7], [0.5, 10.43, 34.38], [1.59, 7.34, 34.38], [-0.59, 6.57, 32.06], [-1.68, 9.65, 32.06], [0.57, 10.44, 29.92], [1.41, 7.29, 29.71], [-0.91, 7.16, 27.14], [-1.6, 10.08, 27.68], [-6.05, 15.05, 43.59], [-4.95, 11.97, 43.6], [-7.14, 11.2, 41.37], [-8.23, 14.29, 41.4], [-6.04, 15.05, 39.02], [-4.95, 11.97, 39.02], [-7.14, 11.2, 36.7], [-8.23, 14.28, 36.7], [-6.04, 15.05, 34.38], [-4.95, 11.97, 34.38], [-7.14, 11.2, 32.06], [-8.23, 14.28, 32.06], [-6.01, 15.05, 29.8], [-5.12, 11.9, 29.79], [-6.85, 11.3, 27.13], [-7.93, 14.5, 27.19], [-1.68, 2.71, 43.59], [5.96, 8.88, 43.6], [3.77, 8.12, 41.37], [2.68, 11.2, 41.4], [-1.68, 2.71, 39.02], [5.95, 8.88, 39.02], [3.77, 8.11, 36.7], [2.68, 11.2, 36.7], [-1.68, 2.71, 34.38], [5.95, 8.88, 34.38], [3.77, 8.11, 32.06], [2.68, 11.2, 32.06], [-1.55, 2.77, 29.69], [6.02, 8.87, 29.77], [3.72, 8.03, 27.85], [2.83, 10.95, 27.62], [-8.23, 7.34, 43.59], [-0.59, 13.51, 43.6], [-2.77, 12.75, 41.37], [-3.86, 15.83, 41.4], [-8.23, 7.34, 39.02], [-0.59, 13.51, 39.02], [-2.77, 12.74, 36.7], [-3.86, 15.82, 36.7], [-8.23, 7.34, 34.38], [-0.59, 13.51, 34.38], [-2.77, 12.74, 32.06], [-3.86, 15.82, 32.06], [-8.28, 7.45, 29.66], [-0.58, 13.54, 29.81], [-2.89, 12.78, 27.92], [-3.76, 15.61, 27.35]], "relaxed_positions_A": [[1.87, 5.61, 6.8], [5.87, 8.56, 6.9], [-7.52, 10.19, 6.85], [-8.88, 14.8, 6.99], [-8.38, 12.46, 7.04], [-1.84, 7.83, 7.01], [-6.15, 12.77, 7.3], [2.18, 3.46, 7.21], [-0.43, 5.98, 7.09], [-5.23, 10.53, 7.21], [-0.83, 9.18, 8.52], [4.75, 7.07, 8.6], [2.24, 6.88, 8.68], [-0.58, 2.4, 8.83], [-1.57, 4.6, 8.82], [-8.21, 9.25, 8.88], [-5.93, 16.08, 8.92], [-8.82, 11.6, 9.16], [-11.32, 11.45, 9.14], [-5.81, 9.37, 9.17], [-1.45, 7.96, 10.72], [-5.98, 12.73, 10.75], [-8.75, 15.23, 10.74], [-0.54, 5.66, 10.86], [1.82, 6.04, 10.91], [-4.75, 10.68, 10.91], [2.22, 3.69, 10.99], [0.87, 8.36, 11.05], [-12.2, 10.14, 11.06], [-8.35, 12.87, 11.12], [4.17, 9.25, 12.59], [-5.09, 14.01, 12.67], [-2.49, 7.17, 12.68], [-9.03, 11.27, 12.8], [4.91, 6.94, 12.89], [1.64, 2.31, 12.89], [-0.78, 2.61, 12.98], [2.49, 6.72, 13.11], [1.82, 9.12, 13.12], [-7.44, 13.89, 13.19], [-4.72, 10.28, 14.67], [2.38, 3.73, 14.74], [-0.9, 5.52, 14.76], [-12.05, 10.21, 14.83], [-1.82, 7.83, 14.9], [-8.37, 12.46, 14.9], [0.55, 8.24, 14.97], [5.5, 7.94, 15.04], [-7.1, 10.42, 15.06], [1.45, 5.92, 15.13], [-7.33, 13.81, 16.6], [1.45, 2.45, 16.67], [-4.31, 11.53, 16.69], [2.72, 7.07, 16.81], [-8.18, 9.25, 16.9], [-1.64, 4.63, 16.9], [-9.26, 11.44, 16.99], [-2.23, 6.98, 17.11], [-7.99, 16.06, 17.13], [0.78, 4.7, 17.2], [-7.99, 12.59, 18.68], [0.55, 8.09, 18.75], [-12.05, 10.57, 18.76], [-7.1, 10.27, 18.84], [-4.72, 10.68, 18.91], [1.82, 6.05, 18.91], [5.5, 8.3, 18.97], [-5.65, 12.99, 19.05], [-8.92, 14.78, 19.06], [-1.82, 8.23, 19.13], [0.86, 4.64, 20.63], [-8.36, 9.4, 20.65], [-9.04, 11.81, 20.68], [-5.74, 15.9, 20.82], [1.64, 2.33, 20.92], [-8.18, 16.19, 20.87], [2.48, 7.26, 20.98], [-4.07, 11.35, 21.16], [-1.45, 4.47, 21.12], [-10.7, 9.29, 21.2], [1.82, 5.73, 22.71], [5.62, 8.3, 22.72], [-7.39, 10.2, 22.69], [-8.81, 14.85, 22.77], [-8.31, 12.5, 22.89], [-1.83, 7.76, 23.02], [-5.92, 12.96, 23.11], [2.33, 3.38, 23.05], [-0.58, 5.7, 23.15], [-5.04, 10.66, 23.34], [-0.67, 9.19, 24.5], [4.69, 7.02, 24.58], [2.22, 7.08, 24.61], [-0.29, 2.5, 24.45], [-4.84, 14.11, 24.84], [-8.25, 9.22, 24.64], [-6.09, 16.01, 24.8], [-8.75, 11.56, 24.99], [-11.12, 11.63, 25.05], [-5.96, 9.45, 25.08], [-1.4, 14.86, 6.8], [-3.95, 8.56, 6.9], [2.3, 10.19, 6.85], [-5.61, 5.54, 6.99], [1.44, 12.46, 7.04], [-5.11, 17.09, 7.01], [-2.88, 3.51, 7.3], [-1.09, 12.71, 7.21], [-3.7, 15.23, 7.09], [4.59, 10.53, 7.21], [-10.64, 9.18, 8.52], [-5.07, 7.07, 8.6], [-7.58, 6.88, 8.68], [-3.85, 11.66, 8.83], [-4.84, 13.86, 8.82], [1.6, 9.25, 8.88], [-2.66, 6.83, 8.92], [1.0, 11.6, 9.16], [-1.5, 11.45, 9.14], [4.0, 9.37, 9.17], [-4.72, 17.21, 10.72], [-2.71, 3.47, 10.75], [-5.48, 5.98, 10.74], [-3.82, 14.91, 10.86], [-7.99, 6.04, 10.91], [-1.47, 1.43, 10.91], [-1.05, 12.94, 10.99], [-8.95, 8.36, 11.05], [-2.39, 10.14, 11.06], [-5.08, 3.62, 11.12], [-5.65, 9.25, 12.59], [-1.82, 4.76, 12.67], [-5.76, 16.42, 12.68], [0.78, 11.27, 12.8], [-4.91, 6.94, 12.89], [-1.64, 11.57, 12.89], [-4.06, 11.86, 12.98], [-7.33, 6.72, 13.11], [-7.99, 9.12, 13.12], [-4.17, 4.64, 13.19], [-1.45, 1.02, 14.67], [-0.9, 12.98, 14.74], [-4.17, 14.77, 14.76], [-2.23, 10.21, 14.83], [-5.09, 17.09, 14.9], [1.45, 12.46, 14.9], [-9.27, 8.24, 14.97], [-4.31, 7.94, 15.04], [2.72, 10.42, 15.06], [-8.37, 5.92, 15.13], [-4.06, 4.56, 16.6], [-1.82, 11.7, 16.67], [-1.04, 2.27, 16.69], [-7.1, 7.07, 16.81], [1.64, 9.25, 16.9], [-4.91, 13.88, 16.9], [0.55, 11.44, 16.99], [-5.5, 16.24, 17.11], [-4.72, 6.81, 17.13], [-2.49, 13.95, 17.2], [-4.72, 3.34, 18.68], [-9.27, 8.09, 18.75], [-2.23, 10.57, 18.76], [2.72, 10.27, 18.84], [-1.45, 1.42, 18.91], [-7.99, 6.05, 18.91], [-4.31, 8.3, 18.97], [-2.38, 3.73, 19.05], [-5.65, 5.53, 19.06], [-11.64, 8.23, 19.13], [-2.4, 13.87, 20.59], [1.43, 9.39, 20.71], [0.78, 11.79, 20.7], [-2.5, 6.64, 20.87], [-1.65, 11.55, 20.89], [-4.91, 6.98, 20.93], [-7.32, 7.24, 20.98], [-0.78, 2.08, 21.1], [-4.71, 13.76, 21.13], [-0.92, 9.23, 21.23], [-7.95, 5.65, 22.67], [-4.14, 8.41, 22.91], [2.36, 10.18, 22.85], [-5.49, 5.62, 22.83], [1.45, 12.51, 22.92], [-5.13, 17.17, 22.94], [-2.69, 3.57, 23.03], [-1.05, 12.5, 23.02], [-3.81, 15.12, 23.09], [-1.74, 1.22, 23.19], [-10.75, 9.44, 24.57], [-5.16, 7.24, 24.72], [-7.51, 7.05, 24.43], [-3.68, 12.03, 25.0], [-1.57, 4.48, 24.78], [1.79, 9.39, 24.93], [-2.87, 6.39, 25.0], [0.89, 11.76, 25.07], [-1.36, 11.28, 24.95], [4.14, 9.18, 25.13], [-3.9, 8.82, 43.59], [-2.8, 5.74, 43.6], [-4.99, 4.98, 41.37], [-6.08, 8.06, 41.4], [-3.9, 8.82, 39.03], [-2.81, 5.74, 39.03], [-4.99, 4.97, 36.7], [-6.08, 8.05, 36.7], [-3.9, 8.82, 34.38], [-2.81, 5.74, 34.38], [-4.99, 4.97, 32.06], [-6.08, 8.05, 32.06], [-3.88, 8.72, 29.74], [-2.75, 5.68, 29.6], [-5.01, 4.38, 27.34], [-5.86, 7.43, 27.67], [2.64, 4.19, 43.59], [-9.35, 10.37, 43.6], [-11.53, 9.6, 41.37], [0.46, 3.43, 41.4], [2.65, 4.2, 39.03], [-9.35, 10.37, 39.03], [-11.53, 9.6, 36.7], [0.46, 3.43, 36.7], [2.65, 4.2, 34.38], [-9.35, 10.37, 34.38], [-11.53, 9.6, 32.06], [0.46, 3.43, 32.06], [2.69, 4.2, 29.55], [-9.56, 10.36, 29.09], [-12.28, 8.68, 26.81], [0.43, 4.08, 27.22], [0.46, 10.36, 43.59], [1.56, 7.28, 43.6], [-0.63, 6.52, 41.37], [-1.72, 9.6, 41.4], [0.46, 10.37, 39.03], [1.56, 7.28, 39.03], [-0.63, 6.51, 36.7], [-1.72, 9.6, 36.7], [0.46, 10.37, 34.38], [1.56, 7.28, 34.38], [-0.63, 6.51, 32.06], [-1.72, 9.6, 32.06], [0.51, 10.37, 29.94], [1.42, 7.24, 29.78], [-0.9, 7.12, 27.07], [-1.65, 10.01, 27.73], [-6.08, 14.99, 43.59], [-4.98, 11.91, 43.6], [-7.17, 11.15, 41.37], [-8.26, 14.23, 41.4], [-6.08, 14.99, 39.03], [-4.99, 11.91, 39.03], [-7.17, 11.14, 36.7], [-8.26, 14.22, 36.7], [-6.08, 14.99, 34.38], [-4.99, 11.91, 34.38], [-7.17, 11.14, 32.06], [-8.26, 14.22, 32.06], [-6.05, 15.0, 29.79], [-5.11, 11.86, 29.86], [-6.89, 11.23, 27.19], [-7.94, 14.44, 27.21], [-1.72, 2.65, 43.59], [5.92, 8.82, 43.6], [3.74, 8.06, 41.37], [2.65, 11.14, 41.4], [-1.72, 2.65, 39.03], [5.92, 8.82, 39.03], [3.74, 8.05, 36.7], [2.65, 11.14, 36.7], [-1.72, 2.65, 34.38], [5.92, 8.82, 34.38], [3.74, 8.05, 32.06], [2.65, 11.14, 32.06], [-1.55, 2.7, 29.63], [5.97, 8.8, 29.82], [3.69, 7.94, 27.82], [2.7, 10.81, 27.73], [-8.26, 7.28, 43.59], [-0.62, 13.45, 43.6], [-2.81, 12.69, 41.37], [-3.9, 15.77, 41.4], [-8.26, 7.28, 39.03], [-0.63, 13.45, 39.03], [-2.81, 12.68, 36.7], [-3.9, 15.77, 36.7], [-8.26, 7.28, 34.38], [-0.63, 13.45, 34.38], [-2.81, 12.68, 32.06], [-3.9, 15.77, 32.06], [-8.28, 7.35, 29.66], [-0.61, 13.46, 29.83], [-2.96, 12.71, 27.88], [-3.82, 15.56, 27.42]], "largest_force_eV_per_A": 0.062}, "notes_on_the_results": {"warnings": ["The joined cell has rearranged, moving an atom of Rb in RbCl by 1.3 Å, and another search could end elsewhere."]}, "run_times": ["structure search with the learned potential PET-MAD and D3 (296 atoms): 645 s on 16 vCPUs (AMD EPYC).", "r²SCAN+rVV10 potentials and edges of a bulk crystal in our DFT code, 2 runs (2 to 40 atoms): 4 to 14 s each on 16 vCPUs (AMD EPYC).", "HSE06 band edges of a bulk crystal in our DFT code (40 atoms): 18 s on 60 vCPUs (AMD EPYC).", "HSE06 band edges of a bulk crystal in our DFT code (2 atoms): 5 s on 16 vCPUs (AMD EPYC).", "r²SCAN+rVV10 relaxation of a slab in our DFT code, 2 runs (296 atoms): 1,516 to 2,391 s each on 60 vCPUs (AMD EPYC, Intel Xeon).", "r²SCAN+rVV10 single point of a slab in our DFT code, 4 runs (96 to 296 atoms): 159 to 489 s each on 16 vCPUs (AMD EPYC, Intel Xeon).", "r²SCAN+rVV10 relaxation of a slab in our DFT code, 3 runs (96 to 200 atoms): 73 to 567 s each on 16 vCPUs (AMD EPYC, Intel Xeon).", "r²SCAN+rVV10 single point of a slab in our DFT code (296 atoms): 200 s on 60 vCPUs (AMD EPYC).", "r²SCAN+rVV10 relaxation of a slab in our DFT code, with no result as it stopped with an error, 4 runs: 878 to 2,028 s each on 16 vCPUs (AMD EPYC).", "r²SCAN+rVV10 single point of a slab in our DFT code, with no result as it stopped with an error, 2 runs: 409 to 467 s each on 16 vCPUs (AMD EPYC, Intel Xeon)."]}